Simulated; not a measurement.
{"title": "Diffusion of Br through Mo₂C, as an interstitial", "series": ["Br in conducting carbides, between the sites", "Light impurities in Mo₂C, between the sites"], "method": "Plane-wave PAW DFT in VASP 6.6.1, in a neutral periodic cell of the ideal crystal, of fixed size, with no spin–orbit coupling. The supercells have no spin, though PBEsol tested the guest's main structures for a moment. The learned potentials PET-OMat-S 1.0 and PET-MAD-S 1.6 proposed structures and shaped the optimiser's steps, and give none of the values. r²SCAN relaxed them with quicker settings: a coarse 2×2×2 k-mesh, a smearing of 0.2 eV, a cutoff of 400 eV, and softer PAW datasets, some with fewer semicore shells. Those also gave the guest's force constants, by central differences with the host held still. Its final energies are single points at 500 eV, with the recommended or harder datasets, on a 5×5×4 mesh in the coarse mesh's density (Harris's energy), extrapolated from a smearing of 0.1 eV to none. For those each structure was given any symmetry that it had within 0.1 Å, and stretched to those datasets' lattice, which was relaxed at 800 eV. r²SCAN+rVV10, PBEsol and RPBE gave single points at those structures on the coarse mesh, stretched to each one's own lattice (for r²SCAN+rVV10 only to first order, by the pressure), and take r²SCAN's correction for the mesh and its force constants. Each relaxed its own gases and elements.", "search": "Between them the potentials found 33 forms and tried 163 paths. r²SCAN's runs on those that could matter numbered 76 for single points, 6 for relaxations and 12 for searches for saddles. Each new saddle that converged was followed down to its ends. Twenty random cases were searched again, harder and from another seed but with the same potentials. They gave no path that was over 0.02 eV (1%) lower. The guest may push out a host atom that stays near, but the crystal has no other defect. In a real film, grain boundaries are often much faster than the lattice.", "definitions": "A migration barrier is the highest saddle of the lowest path found on which the guest can travel without end in those directions, over its lowest form. Directions are on the conventional cell's three axes. The diffusivity is a lone interstitial's, from harmonic transition-state theory for each hop found, summed over the crystal's network of them. It counts only the guest's own vibrations, and leaves out the host's, tunnelling, recrossing, expansion, melting and changes of phase. The theory fails where a barrier is under a few kT, and an error of 0.1 eV is 0.75 decades at 400 °C. The activation energy and D₀ are those of the tangent to ln D against 1/kT. The permeability is the interstitials' steady flux times a film's thickness, with 1 bar of each named gas on one side and no guest on the other. It assumes a dilute solution, surfaces in equilibrium with the gases, and that no compound of the guest forms, so under a reactive gas it's only a coefficient, to be scaled down to the guest's real activity. A relaxation volume is the defect's swelling of the crystal at a fixed shape: the rise in the cell's pressure times its volume, over the bulk modulus for an even scaling of the perfect crystal. A free crystal's can differ much where the crystal is anisotropic or its atoms shift under pressure, and a small one even in sign. The strain energy is roughly what the even swelling would release, and hasn't been taken off.", "known_errors": "We found no sound measurement for this sort of guest and host, so these values are unchecked. In tests, a still finer mesh moved barriers by up to 0.04 eV (3%) in eight cases, harder datasets at 600 eV by up to 0.01 eV (1%) in six, and a self-consistent density by as much in five. The fine mesh's own correction can be 0.2 eV (about 10%), so the path that the coarse one chose may not be quite the lowest. The cell's size wasn't tested. Relaxation volumes come from the coarse mesh, and were up to 12% off for five interstitials, and probably about 20% for copper's vacancy, though one doubtful test gave 50%. A hop that seemed to lie well under the highest had only one single point, which can miss its top.", "doubts": ["Some of these results are doubtful; see the notes after them."], "host": {"name": "Mo₂C", "structure": "anti-α-PbO₂ type", "space_group": "Pbcn (60)", "r²SCAN lattice constants, Å": [4.728, 6.056, 5.215], "r²SCAN bulk modulus, under a uniform stretch with no relaxation, GPa": 315, "supercell": "144 sites, about 12 Å or more from their images", "formation energy, eV per atom": {"r²SCAN": -0.17, "r²SCAN+rVV10": -0.17, "PBEsol": -0.2, "RPBE": -0.18}, "r²SCAN mean Bader charges, e": {"Mo": 0.77, "C": -1.54}}, "traps": "In r²SCAN, the C vacancy binds this guest by 1.30 eV. In r²SCAN, the Mo vacancy binds this guest by 4.93 eV. That vacancy isn't a plain one: with the guest a host atom leaves its site. With vacancies in equilibrium, r²SCAN has at most about 10^-19 of the guests as interstitials at 400 °C. So a measured diffusivity would be that much lower, unless the guest moves faster with vacancies, which wasn't calculated. Such traps lower the effective diffusivity, but not the steady permeation by interstitials.", "values": {"migration barrier along [0 0 1], eV": {"static": {"r²SCAN": 0.75, "r²SCAN+rVV10": 0.76, "PBEsol": 0.8, "RPBE": 0.75}, "with zero-point energies": {"r²SCAN": 0.74, "r²SCAN+rVV10": 0.74, "PBEsol": 0.78, "RPBE": 0.74}}, "migration barrier within the (0 1 0) plane, eV": {"static": {"r²SCAN": 2.19, "r²SCAN+rVV10": 2.21, "PBEsol": 2.34, "RPBE": 2.15}, "with zero-point energies": {"r²SCAN": 2.17, "r²SCAN+rVV10": 2.2, "PBEsol": 2.33, "RPBE": 2.14}}, "migration barrier in all three dimensions, eV": {"static": {"r²SCAN": 2.57, "r²SCAN+rVV10": 2.62, "PBEsol": 2.79, "RPBE": 2.52}, "with zero-point energies": {"r²SCAN": 2.56, "r²SCAN+rVV10": 2.61, "PBEsol": 2.78, "RPBE": 2.51}}, "agreement": "r²SCAN, r²SCAN+rVV10, PBEsol and RPBE put the lowest static barrier from 0.75 to 0.80 eV, a spread of 7% of r²SCAN's value.", "diffusivity in the fastest direction": {"direction, in r²SCAN at 400 °C": "along [0 0 1]", "log₁₀ D, with D in m²/s": {"100 °C": {"r²SCAN": -17.1, "r²SCAN+rVV10": -17.2, "PBEsol": -17.7, "RPBE": -17.1}, "400 °C": {"r²SCAN": -12.6, "r²SCAN+rVV10": -12.6, "PBEsol": -12.9, "RPBE": -12.6}, "800 °C": {"r²SCAN": -10.5, "r²SCAN+rVV10": -10.5, "PBEsol": -10.7, "RPBE": -10.5}}, "activation energy at 400 °C, eV": {"r²SCAN": 0.75, "r²SCAN+rVV10": 0.75, "PBEsol": 0.79, "RPBE": 0.75}, "log₁₀ D₀ at 400 °C, with D₀ in m²/s": {"r²SCAN": -7.0, "r²SCAN+rVV10": -7.0, "PBEsol": -7.0, "RPBE": -7.0}}, "diffusivity in the slowest direction": {"direction, in r²SCAN at 400 °C": "along [0 1 0]", "log₁₀ D, with D in m²/s": {"100 °C": {"r²SCAN": -41.1, "r²SCAN+rVV10": -41.8, "PBEsol": -44.0, "RPBE": -40.3}, "400 °C": {"r²SCAN": -25.7, "r²SCAN+rVV10": -26.0, "PBEsol": -27.2, "RPBE": -25.2}, "800 °C": {"r²SCAN": -18.6, "r²SCAN+rVV10": -18.8, "PBEsol": -19.5, "RPBE": -18.3}}, "activation energy at 400 °C, eV": {"r²SCAN": 2.55, "r²SCAN+rVV10": 2.6, "PBEsol": 2.78, "RPBE": 2.5}, "log₁₀ D₀ at 400 °C, with D₀ in m²/s": {"r²SCAN": -6.6, "r²SCAN+rVV10": -6.6, "PBEsol": -6.4, "RPBE": -6.5}}, "log₁₀ of the permeability in the fastest direction, in atoms m⁻¹ s⁻¹": {"under Br₂": {"100 °C": {"r²SCAN": -85.0, "r²SCAN+rVV10": -83.0, "PBEsol": -82.1, "RPBE": -89.5}, "400 °C": {"r²SCAN": -39.7, "r²SCAN+rVV10": -38.6, "PBEsol": -38.1, "RPBE": -42.2}, "800 °C": {"r²SCAN": -18.7, "r²SCAN+rVV10": -18.0, "PBEsol": -17.7, "RPBE": -20.3}}, "under HBr and H₂": {"100 °C": {"r²SCAN": -92.7, "r²SCAN+rVV10": -90.6, "PBEsol": -89.7, "RPBE": -96.3}, "400 °C": {"r²SCAN": -44.2, "r²SCAN+rVV10": -43.0, "PBEsol": -42.5, "RPBE": -46.2}, "800 °C": {"r²SCAN": -21.6, "r²SCAN+rVV10": -20.9, "PBEsol": -20.6, "RPBE": -22.9}}}}, "the lowest form, in r²SCAN": {"form": "The guest lies 1.67 Å from the nearest site, which is one of Mo. Site with no atom of its own within 0.7 Å: C (1.8 Å from the guest). An atom of C (4.0 Å from the guest) lies off the sites, or shares one.", "guest's nearest atoms' distances, Å": {"Mo": [2.33, 2.34, 2.35, 2.52, 2.65, 2.74], "C": [2.9, 2.9, 3.0]}, "guest's Bader charge, e": -0.66, "guest's Bader volume, Å³": 15.7, "quanta of the guest's vibrations, meV": [24, 35, 36], "relaxation volume, Å³": 20.1, "strain energy of the fixed cell, eV": 0.22, "atoms around the guest (x y z from it, Å)": "Mo -0.65 -0.17 2.23; Mo -0.67 -2.03 -0.95; Mo -0.93 1.88 -1.06; Mo 1.87 -0.19 -1.68; Mo 1.94 1.44 1.09; Mo 1.85 -1.75 1.02; C 0.58 1.35 -2.50; C 0.61 2.84 0.11; C 2.99 -0.19 0.13; C 0.64 1.41 2.76; C 0.65 -3.27 0.14; Mo -2.92 1.38 1.04; Mo -2.94 -0.15 -1.68; Mo -0.59 2.85 1.83; Mo -0.57 -0.18 -3.39"}, "the highest saddle for travel along [0 0 1], in r²SCAN": {"on a hop in which": "the guest moves 1.06 Å", "form": "The guest lies 1.86 Å from the nearest site, which is one of Mo.", "guest's nearest atoms' distances, Å": {"Mo": [2.36, 2.37, 2.48, 2.49, 2.49, 2.61], "C": [2.53, 2.69, 2.79, 3.04, 3.07]}, "guest's Bader charge, e": -0.6, "guest's Bader volume, Å³": 15.3, "quanta of the guest's vibrations across the path, meV": [27, 38], "relaxation volume, Å³": 20.4, "strain energy of the fixed cell, eV": 0.23, "atoms around the guest (x y z from it, Å)": "Mo -1.70 -0.26 -1.63; Mo 1.42 1.86 -0.35; Mo 1.19 0.00 2.17; Mo 1.33 -1.96 -0.77; Mo -1.46 1.56 1.29; C 2.50 0.07 0.43; Mo -1.53 -1.66 1.31; C -2.66 -0.03 0.35; C -0.13 -1.57 -2.30; C -0.17 -3.02 0.34; C -0.20 3.04 0.38; C -0.14 -1.53 2.93; Mo 1.00 -0.03 -3.18; C 2.22 1.44 -2.27"}, "the highest saddle for travel within the (0 1 0) plane, in r²SCAN": {"on a hop in which": "an atom of C moves 1.43 Å", "form": "The guest lies 1.76 Å from the nearest site, which is one of Mo. Site with no atom of its own within 0.7 Å: C (2.0 Å from the guest). An atom of C (2.6 Å from the guest) lies off the sites, or shares one.", "guest's nearest atoms' distances, Å": {"Mo": [2.36, 2.38, 2.39, 2.53, 2.56, 2.62], "C": [2.63, 2.85, 2.86, 2.93, 3.02]}, "guest's Bader charge, e": -0.6, "guest's Bader volume, Å³": 15.2, "quanta of the guest's vibrations, meV": [27, 32, 34], "relaxation volume, Å³": 22.3, "strain energy of the fixed cell, eV": 0.27, "atoms around the guest (x y z from it, Å)": "Mo -0.93 -0.21 2.16; Mo -0.65 -1.92 -1.25; Mo -1.09 1.81 -1.12; Mo 1.75 -0.19 -1.81; Mo 1.81 1.49 1.04; Mo 1.70 -1.77 0.92; C -2.22 -1.40 -0.20; C 0.43 2.82 0.03; C 2.86 -0.20 0.04; C 0.41 1.32 -2.59; C 0.44 1.35 2.66; C 0.46 -3.25 0.03; Mo -0.78 2.80 1.74"}, "the highest saddle for travel in all three dimensions, in r²SCAN": {"on a hop in which": "an atom of C moves 2.11 Å and the guest moves 1.01 Å", "form": "The guest lies 1.42 Å from the nearest site, which is one of Mo. Sites with no atom of their own within 0.7 Å: Mo (1.4 Å from the guest), C (2.1 Å from the guest), C (2.9 Å from the guest). An atom of Mo (2.3 Å from the guest) lies off the sites, or shares one. An atom of C (3.1 Å from the guest) lies off the sites, or shares one. An atom of C (3.4 Å from the guest) lies off the sites, or shares one.", "guest's nearest atoms' distances, Å": {"Mo": [2.33, 2.38, 2.38, 2.49, 2.51, 2.93], "C": [2.82, 2.88]}, "guest's Bader charge, e": -0.71, "guest's Bader volume, Å³": 16.2, "quanta of the guest's vibrations, meV": [25, 29, 39], "relaxation volume, Å³": 23.4, "strain energy of the fixed cell, eV": 0.3, "atoms around the guest (x y z from it, Å)": "Mo 1.35 -1.89 -0.23; Mo -1.77 0.70 -1.42; Mo 0.90 2.17 -0.36; Mo 0.85 0.37 2.31; Mo -1.66 -1.19 1.47; C -0.46 -2.72 0.56; C -2.81 0.38 0.50; Mo -1.68 1.95 1.39; C 1.93 -1.16 -2.15; C 3.09 0.32 0.50; Mo 0.70 0.38 -3.10; Mo -1.63 -2.71 -1.19; C 1.84 1.88 -2.17; Mo 3.16 0.36 -1.45"}, "path": {"about": "These hops can be repeated without end, with any steps between forms that differ by under 0.35 Å, which are taken to have no barrier and aren't listed. Energies here are r²SCAN's with the quicker settings, which can be 0.1 eV or more off, over form A, which is the lowest. A form with no energy wasn't fully relaxed in DFT, and its shape may be a learned potential's. A is in none of these hops, so the barrier includes their forms' height over it, and reaching them from A may cost more.", "forms": {"A": {"energy, eV": 0.0, "form": "The guest lies 1.67 Å from the nearest site, which is one of Mo. Site with no atom of its own within 0.7 Å: C (1.8 Å from the guest). An atom of C (4.0 Å from the guest) lies off the sites, or shares one.", "guest's nearest atoms' distances, Å": {"Mo": [2.33, 2.34, 2.35, 2.52, 2.65, 2.74], "C": [2.9, 2.9, 3.0]}}, "B": {"energy, eV": 0.6, "form": "The guest lies 1.54 Å from the nearest site, which is one of Mo. Sites with no atom of their own within 0.7 Å: Mo (1.5 Å from the guest), Mo (1.5 Å from the guest). An atom of Mo (2.3 Å from the guest) lies off the sites, or shares one. An atom of Mo (2.3 Å from the guest) lies off the sites, or shares one.", "guest's nearest atoms' distances, Å": {"Mo": [2.32, 2.33, 2.47, 2.49, 2.9, 2.97, 2.99], "C": [2.65, 2.68, 2.75, 2.81]}}, "C": {"energy, eV": 0.67, "form": "The guest lies 2.01 Å from the nearest site, which is one of Mo.", "guest's nearest atoms' distances, Å": {"Mo": [2.4, 2.4, 2.45, 2.45, 2.48, 2.48], "C": [2.58, 2.58, 2.81, 2.94, 2.94]}}}, "hops": [{"from": "B", "to": "C", "in which": "the guest moves 1.06 Å", "top, eV": 0.78}, {"from": "C", "to": "B", "in which": "the guest moves 1.06 Å", "top, eV": 0.78}, {"from": "B", "to": "B", "in which": "the guest moves 1.12 Å", "top, eV": 0.72}]}, "notes_on_the_results": {"doubts": ["This crystal has empty places, and in the lowest interstitial at least one of its atoms has left its own site, which may take a high barrier. The values assume that such an atom stays near, though it may go off altogether and leave the guest with a vacancy. By the quicker settings, the guest in the undisturbed crystal lies about 0.7 eV higher, and would have a higher solution energy, a stronger binding to vacancies and perhaps a lower barrier, by up to that much.", "The fixed cell holds 0.27 eV of strain with the highest saddle of a further direction, and in a larger one its energy would probably be lower by half of that or more.", "The fixed cell holds 0.30 eV of strain with the highest saddle of a further direction, and in a larger one its energy would probably be lower by half of that or more.", "At a limiting saddle it's mostly the host's atoms that move, so its prefactor assumes a quantum of 20 meV for them."]}, "run_times": ["a perfect crystal, relaxed in r²SCAN in VASP, 4 runs (1 to 12 atoms): 68 to 1,461 s each on 32 vCPUs (AMD EPYC, Intel Xeon).", "a perfect crystal, relaxed in PBEsol in VASP, 3 runs (1 to 12 atoms): 40 to 819 s each on 32 vCPUs (AMD EPYC).", "a perfect crystal, relaxed in RPBE in VASP, 3 runs (1 to 12 atoms): 35 to 902 s each on 32 vCPUs (AMD EPYC, Intel Xeon).", "a perfect crystal, relaxed in r²SCAN+rVV10 in VASP, 3 runs (1 to 12 atoms): 50 to 835 s each on 32 vCPUs (AMD EPYC, Intel Xeon).", "a reference gas, relaxed in r²SCAN in VASP, with its vibrations, 3 runs (2 atoms): 171 to 225 s each on 16 vCPUs (AMD EPYC).", "a reference gas, relaxed in PBEsol in VASP, with its vibrations, 3 runs (2 atoms): 78 to 195 s each on 16 vCPUs (AMD EPYC).", "a reference gas, relaxed in RPBE in VASP, with its vibrations, 3 runs (2 atoms): 80 to 177 s each on 16 vCPUs (AMD EPYC).", "a reference gas, relaxed in r²SCAN+rVV10 in VASP, with its vibrations, 3 runs (2 atoms): 389 to 766 s each on 16 vCPUs (AMD EPYC).", "single points in r²SCAN and r²SCAN+rVV10 in VASP, with Bader charges by critic2, and r²SCAN's levels on the fine mesh, 8 runs (144 to 145 atoms): 6,615 to 20,342 s each on 32 vCPUs (AMD EPYC, Intel Xeon).", "a PBEsol single point in VASP, on the coarse mesh, 8 runs (144 to 145 atoms): 1,080 to 2,106 s each on 16 vCPUs (AMD EPYC, Intel Xeon).", "a RPBE single point in VASP, on the coarse mesh, 8 runs (144 to 145 atoms): 1,386 to 2,865 s each on 16 vCPUs (AMD EPYC, Intel Xeon).", "a search for forms and paths with the learned potential PET-OMat-S 1.0, which only proposes structures (145 atoms): 1,374 s on 8 vCPUs (Intel Xeon).", "a search for forms and paths with the learned potential PET-MAD-S 1.6, which only proposes structures (145 atoms): 1,215 s on 8 vCPUs (Intel Xeon).", "the choice of the next runs, with any further paths from the learned potential PET-OMat-S 1.0, 8 runs: 3 to 284 s each on 4 vCPUs (AMD EPYC, Intel Xeon).", "a r²SCAN single point in VASP, to screen a proposed structure, 76 runs (145 atoms): 1,081 to 2,930 s each on 16 vCPUs (AMD EPYC, Intel Xeon).", "a r²SCAN relaxation in VASP, with the guest's force constants, 6 runs (145 atoms): 3,274 to 8,016 s each on 32 vCPUs (AMD EPYC, Intel Xeon).", "a r²SCAN search for a saddle in VASP, with the guest's force constants and a descent to its ends, 11 runs (145 atoms): 5,548 to 21,662 s each on 32 vCPUs (AMD EPYC, Intel Xeon).", "a r²SCAN search for a saddle in VASP, from an elastic band, with the guest's force constants and a descent to its ends (145 atoms): 16,462 s on 32 vCPUs (AMD EPYC).", "the choice of the next runs, with any further paths from the learned potential PET-OMat-S 1.0, 3 runs: 1 to 174 s each on 16 vCPUs (AMD EPYC 9755, Intel Xeon 6975P-C).", "a learned potential's force constants, which shape the optimiser's steps (145 atoms): 41 s on 16 vCPUs (Intel Xeon 6975P-C).", "PBEsol single points in VASP, with and without spin, 2 runs (145 atoms): 3,890 to 4,833 s each on 16 vCPUs (AMD EPYC, Intel Xeon)."]}